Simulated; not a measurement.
{"material": "Pnma Ni₂Si(100) on Pm-3m K₃AuO(100)", "family": "metals on semiconductors and insulators", "design": {"substrate": "K3AuO", "film": "Ni2Si", "fit": 1}, "method": "One abrupt interface between two stoichiometric slabs in vacuum, at 0 K, with the film strained to the substrate. Indices are on the axes of each space group's standard setting. Each crystal was relaxed beforehand in r²SCAN+rVV10 in VASP. The learned potential PET-MAD ranked its faces and endings, and with D3 chose the arrangement, and but for magnetic metals and some other magnets set the film's thinning and inner displacements and each slab's far face, which DFT holds as they are. r²SCAN+rVV10 in our DFT code (PAW, 480 eV, dipole correction) relaxed up to 6 Å on each side of the interface, and the same atoms of each slab alone, for up to three pairs of endings. The values are those of the pair with the highest work of separation less the cost of its two cuts, which is the potential's less what the bare slabs gain in DFT. A further search with PET-MAD and D3 then tried K₃AuO(100) with further neutral cuts. Its best pair of endings was relaxed in the same way, with its next if that was within 0.5 J/m², unless the potential put them over 1.5 J/m² behind the first search's best. They're ranked against single points of the first search's leading pair on that build, whose relaxed bare film they use where they share it. In that ranking the cuts' costs are from the bare slabs' DFT energies. Any lead of under 0.4 J/m² then counts as a tie, as does one against a further pair that rests on the cost of a slab whose two faces are unlike. Band edges are those of the unstrained bulk crystals in HSE06, plus any spin–orbit shift, lined up by the atoms' potentials in each slab's middle, and followed to the interface along any field there. The spin–orbit shifts of K₃AuO are from r²SCAN in VASP.", "check_against_measurements": {"summary": "The barriers were compared with published measurements on 249 pairs, whatever face was measured and with a pair's two barriers related by its measured gap, and were 0.45 eV off for electrons and 0.53 for holes (root mean square), with the largest misses on wide gaps. Their differences between two substrates under one metal beat predicting none, though for electrons only narrowly without the gaps of over 5 eV, but those between two metals on one substrate didn't: they were 0.44 eV off against 0.38, though 70% of those measured at 0.2 eV or more had the right sign. The works were compared with those of 62 pairs, mostly from liquid drops on ceramics or glass and then raised by 28% (the median by which the solid metals' calculated surface energies exceed their liquids' measured surface tensions), and were 0.76 J/m² too high on average, most of all on nitrides, SiC and diamond, and their differences were worse than predicting none (1.04 against 0.54 J/m²). The dipole is unchecked. Where two metals' barriers were calculated to differ by 0.65 eV or more, the measured difference was typically a third of that, so a ranking of metals is the calculation's, and may not hold in real contacts. The 25 electron barriers that were calculated at 0.6 eV or less, with 1.5 eV or more for holes, were 0.5 eV too low on average. About a fifth of the library was added after this comparison: most of its magnets, ordered alloys and semimetals, every crystal of over 24 atoms, and those with Pr, Nd or a noble gas. Eleven electron barriers with those metals, seven of them Cr's, were then 0.77 eV off, or 0.43 without Cr on BN, which was 2.2 eV too low. Three more were stopped unfinished.", "properties": {"electron barrier": {"bar": "missed, with an error in a change of substrate of 0.63 eV, against a bar of 0.40 and 1.31 for predicting no change", "least_change_taken_as_resolved": "0.65 eV"}, "hole barrier": {"bar": "missed, with an error in a change of substrate of 0.80 eV, against a bar of 0.40 and 1.71 for predicting no change", "least_change_taken_as_resolved": "0.8 eV"}}, "failed": {"a barrier's change between two metals on one substrate": "an error of 0.44 eV, against a bar of 0.40 and 0.38 for predicting no change", "work of separation": "an error in a change of 1.04 J/m², against a bar of 0.45 and 0.54 for predicting no change"}}, "known_limit": "Against measurements of liquid metals on crystals with a gap, this method's works of separation did worse than predicting no change. They are those of ideal, clean faces, and can be many times the measured ones, above all on diamond, SiC and nitrides.", "warnings": ["Nothing tests how far the two crystals would react in time, or whether this interface could be grown. Other faces, endings or oxygen contents can give very different values."], "caution": "Some of these results are doubtful; see the notes after them.", "substrate": {"formula": "K3AuO", "space_group": "Pm-3m", "lattice_lengths_A": [5.185, 5.185, 5.185], "face": "(100)", "cells_in_the_ending": 2, "outer_planes_before_relaxing": "K₄O₂, K₂Au₂ at 2.6 Å", "on_the_relaxed_bare_face": "each element's outermost atom lies at a depth of 0.0 Å for K, 0.1 Å for O and 2.6 Å for Au", "hse06_gap_eV": 1.41, "r2scan_rvv10_gap_without_spin_orbit_coupling_eV": 0.65, "spin_orbit_coupling_included": true, "bare_ionisation_energy_eV": 3.29, "bare_electron_affinity_eV": 1.88}, "film": {"formula": "Ni2Si", "space_group": "Pnma", "lattice_lengths_A": [4.913, 3.698, 6.996], "face": "(100)", "cells_in_the_ending": 1, "outer_planes_before_relaxing": "Ni, NiSi at 0.7 Å, NiSi at 1.3 Å, Ni at 2.0 Å", "on_the_relaxed_bare_face": "each element's outermost atom lies at a depth of 0.0 Å for Ni and 0.6 Å for Si", "note": "The lattice lengths are the unstrained crystal's, and the bare levels the strained film's.", "bare_work_function_eV": 4.75}, "fit": "4 cells of Ni₂Si(100) on 4 of K₃AuO(100), with [02-1] along [001], in 107.6 Å² and 220 atoms; the film is strained by +4.8% and −0.9% in the plane and −1.5% along its normal", "values": {"electron_barrier_eV": -0.0, "hole_barrier_eV": 1.41, "work_of_separation_J_per_m2": 1.83, "shortest_distance_across_A": 1.67, "interface_dipole_eV": 2.87}, "standard_errors": {"work_of_separation_J_per_m2": 0.04, "electron_barrier_eV": 0.2, "hole_barrier_eV": 0.2, "interface_dipole_eV": 0.21, "shortest_distance_across_A": 0.01}, "definitions": {"electron_barrier_eV": "The substrate's conduction edge less the Fermi level.", "hole_barrier_eV": "The Fermi level less the substrate's valence edge.", "work_of_separation_J_per_m2": "The energy to part the interface into two relaxed slabs, with the film still strained.", "shortest_distance_across_A": "The shortest distance between an atom of the substrate and one of the film.", "interface_dipole_eV": "How far joining raises the film's levels against the substrate's, from where a common vacuum level puts them.", "standard_errors": "Rough allowances for tied endings, a field in a slab, charge in r²SCAN's bands or a semimetal's gap on the k-mesh. They aren't statistical, and leave out the method's own error."}, "search": ["the learned potential PET-MAD, with D3's dispersion, relaxed 96 placings of 3 pairs of endings in its first search and 48 more in its further one, and has a work of separation of 2.13 J/m² for the reported placing", "K₃AuO ends, before relaxing and in 2 cells of its face, in K₄O₂, K₂Au₂ at 2.6 Å", "Ni₂Si ends, before relaxing and in one cell of its face, in Ni, NiSi at 0.7 Å, NiSi at 1.3 Å, Ni at 2.0 Å"], "other_endings": ["in the same DFT with Ni₂Si ending in NiSi, NiSi at 0.7 Å, Ni at 1.4 Å, Ni at 1.8 Å, which ranks 0.09 J/m² behind: electron barrier 0.02 eV, hole barrier 1.38 eV, dipole +2.74 eV and work of separation 1.92 J/m², with a bare work function of 4.64 eV for Ni₂Si and Si–O nearest across (its joined cell's furthest atom, of O, moved 1.08 Å; less sure, for charge in r²SCAN's own bands and the start of a reaction or of mixing)", "in the same functional, on the earlier build, with K₃AuO ending in KAu, K₄O₂ at 2.6 Å and Ni₂Si ending in NiSi, NiSi at 0.7 Å, Ni at 1.4 Å, Ni at 1.8 Å, which ranks 0.99 J/m² behind: electron barrier 0.59 eV, hole barrier 0.82 eV, dipole +2.17 eV and work of separation 1.12 J/m², with a bare ionisation energy of 3.29 eV for K₃AuO, a bare work function of 4.64 eV for Ni₂Si and Si–Au nearest across (its joined cell's furthest atom, of K, moved 3.87 Å; less sure, for a rearranged joined cell and the start of a reaction or of mixing)", "in the same functional, on the earlier build, with K₃AuO ending in KAu, K₄O₂ at 2.6 Å, which ranks 1.12 J/m² behind: electron barrier 0.83 eV, hole barrier 0.58 eV, dipole +2.04 eV and work of separation 0.87 J/m², with a bare ionisation energy of 3.29 eV for K₃AuO and Si–Au nearest across (its joined cell's furthest atom, of K, moved 1.48 Å; less sure, for charge in r²SCAN's own bands and a rearranged joined cell)", "in the same functional, on the earlier build, with K₃AuO ending in KAu, K₄O₂ at 2.6 Å and Ni₂Si ending in Ni, Ni at 0.4 Å, NiSi at 1.1 Å, NiSi at 1.7 Å, which ranks 1.17 J/m² behind: electron barrier 0.82 eV, hole barrier 0.58 eV, dipole +1.75 eV and work of separation 0.93 J/m², with a bare ionisation energy of 3.29 eV for K₃AuO, a bare work function of 4.46 eV for Ni₂Si and Si–Au nearest across (its joined cell's furthest atom, of K, moved 1.34 Å; less sure, for charge in r²SCAN's own bands and a rearranged joined cell)", "in the potential alone with Ni₂Si ending in Ni, Ni at 0.4 Å, NiSi at 1.1 Å, NiSi at 1.7 Å, from a further search, which ranks 0.46 J/m² behind there; it didn't go on to DFT"], "bonding": "shortest distance across 1.67 Å (Si–O, the film's atom first); contacts within 1.17 times their covalent radii and 0.7 Å of both atoms' shortest: Si–O 1.9 per nm² at 1.67 Å, Ni–O 3.7 per nm² at 1.86–2.12 Å, Si–K 7.4 per nm² at 3.11–3.45 Å, Ni–K 14.9 per nm² at 3.25–3.67 Å", "structure": {"cell_A": [[0.0, 10.371, 0.0], [-10.371, 0.0, 0.0], [0.0, 0.0, 50.4]], "symbols": "K Au K Au K K O K K O K Au K Au K K O K K O K Au K Au K K O K K O K Au K Au K K O K K O K Au K Au K K O K K O K Au K Au K K O K K O K Au K Au K K O K K O K Au K Au K K O K K O K Au K Au K K O K K O K Au K Au K K O K K O Ni Ni Si Si Ni Ni Ni Ni Si Si Ni Ni Ni Ni Si Si Ni Ni Ni Ni Si Si Ni Ni Ni Ni Si Si Ni Ni Ni Ni Si Si Ni Ni Ni Ni Si Si Ni Ni Ni Ni Si Si Ni Ni Ni Ni Si Si Ni Ni Ni Ni Si Si Ni Ni Ni Ni Si Si Ni Ni Ni Ni Si Si Ni Ni Ni Ni Si Si Ni Ni Ni Ni Si Si Ni Ni Ni Ni Si Si Ni Ni Ni Ni Si Si Ni Ni Ni Ni Si Si Ni Ni Ni Ni Si Si Ni Ni Ni Ni Si Si Ni Ni Ni Ni Si Si Ni Ni", "substrate_atoms": 100, "positions_from_the_learned_potential_A": [[-2.59, 2.59, 6.96], [-0.01, 0.0, 7.21], [-7.77, 2.6, 6.96], [-5.2, 0.0, 7.21], [-0.0, 2.59, 9.55], [-2.59, 10.37, 9.55], [-2.59, 2.59, 9.46], [-5.18, 2.59, 9.56], [-7.77, 0.0, 9.55], [-7.78, 2.59, 9.46], [-2.59, 2.59, 12.11], [0.0, 0.0, 12.11], [-7.78, 2.59, 12.11], [-5.19, 0.0, 12.11], [0.0, 2.59, 14.7], [-2.59, 0.0, 14.7], [-2.59, 2.59, 14.7], [-5.19, 2.59, 14.7], [-7.78, 0.0, 14.7], [-7.78, 2.59, 14.7], [-2.59, 2.59, 17.29], [0.0, 0.0, 17.29], [-7.78, 2.59, 17.29], [-5.19, 0.0, 17.29], [0.0, 2.59, 19.89], [-2.59, 0.0, 19.89], [-2.59, 2.59, 19.89], [-5.19, 2.59, 19.89], [-7.78, 0.0, 19.89], [-7.78, 2.59, 19.89], [-2.59, 2.59, 22.48], [0.0, 0.0, 22.48], [-7.78, 2.59, 22.48], [-5.19, 0.0, 22.48], [0.0, 2.59, 25.07], [-2.59, 0.0, 25.07], [-2.59, 2.59, 25.07], [-5.19, 2.59, 25.07], [-7.78, 0.0, 25.07], [-7.78, 2.59, 25.07], [-2.6, 2.59, 27.48], [-0.01, 0.01, 27.74], [-7.77, 2.61, 27.65], [-5.18, 0.01, 27.79], [-0.0, 2.59, 30.16], [-2.51, 0.04, 30.21], [-2.6, 2.6, 31.36], [-5.15, 2.67, 30.22], [-7.82, 0.02, 30.16], [-7.79, 2.59, 30.25], [-2.59, 7.78, 6.96], [-0.01, 5.19, 7.21], [-7.77, 7.79, 6.96], [-5.2, 5.19, 7.21], [-0.0, 7.78, 9.55], [-2.59, 5.18, 9.55], [-2.59, 7.78, 9.46], [-5.18, 7.77, 9.56], [-7.77, 5.19, 9.55], [-7.78, 7.78, 9.46], [-2.59, 7.78, 12.11], [0.0, 5.19, 12.11], [-7.78, 7.78, 12.11], [-5.19, 5.19, 12.11], [0.0, 7.78, 14.7], [-2.59, 5.19, 14.7], [-2.59, 7.78, 14.7], [-5.19, 7.78, 14.7], [-7.78, 5.19, 14.7], [-7.78, 7.78, 14.7], [-2.59, 7.78, 17.29], [0.0, 5.19, 17.29], [-7.78, 7.78, 17.29], [-5.19, 5.19, 17.29], [0.0, 7.78, 19.89], [-2.59, 5.19, 19.89], [-2.59, 7.78, 19.89], [-5.19, 7.78, 19.89], [-7.78, 5.19, 19.89], [-7.78, 7.78, 19.89], [-2.59, 7.78, 22.48], [0.0, 5.19, 22.48], [-7.78, 7.78, 22.48], [-5.19, 5.19, 22.48], [0.0, 7.78, 25.07], [-2.59, 5.19, 25.07], [-2.59, 7.78, 25.07], [-5.19, 7.78, 25.07], [-7.78, 5.19, 25.07], [-7.78, 7.78, 25.07], [-2.58, 7.81, 27.64], [-0.0, 5.21, 27.79], [-7.8, 7.78, 27.49], [-5.19, 5.19, 27.75], [-10.34, 7.87, 30.22], [-2.64, 5.2, 30.16], [-2.6, 7.78, 30.25], [-5.19, 7.76, 30.16], [-7.7, 5.23, 30.22], [-7.78, 7.78, 31.36], [-4.2, 3.6, 43.44], [-7.54, 0.26, 42.81], [-5.84, 1.96, 42.83], [-2.01, 3.2, 42.7], [-3.63, 1.58, 42.18], [-5.35, 10.23, 41.77], [-3.7, 4.1, 41.17], [-5.49, 2.31, 40.55], [-7.17, 0.63, 40.53], [-3.26, 1.94, 39.97], [-1.58, 3.62, 39.91], [-5.0, 0.2, 39.3], [-4.07, 3.72, 38.79], [-7.46, 0.33, 38.24], [-5.78, 2.02, 38.09], [-1.9, 3.31, 37.65], [-3.58, 1.63, 37.49], [-5.38, 10.19, 36.92], [-3.66, 4.12, 36.42], [-5.49, 2.37, 35.84], [-7.14, 0.63, 35.72], [-3.28, 1.93, 35.22], [-1.6, 3.61, 35.05], [-4.92, 0.29, 34.6], [-4.0, 3.73, 34.0], [-7.54, 0.32, 33.47], [-5.87, 1.93, 33.18], [-1.87, 3.33, 32.69], [-3.65, 1.55, 32.84], [-5.43, 10.14, 32.35], [-1.61, 1.01, 43.44], [-4.95, 8.04, 42.81], [-3.24, 9.74, 42.83], [-9.79, 0.6, 42.7], [-1.03, 9.36, 42.18], [-2.75, 7.64, 41.77], [-1.11, 1.51, 41.17], [-2.9, 10.09, 40.55], [-4.57, 8.41, 40.53], [-0.67, 9.72, 39.97], [-9.36, 1.03, 39.91], [-2.41, 7.98, 39.3], [-1.48, 1.13, 38.79], [-4.87, 8.11, 38.24], [-3.19, 9.79, 38.09], [-9.67, 0.72, 37.65], [-0.98, 9.41, 37.49], [-2.78, 7.61, 36.91], [-1.09, 1.55, 36.42], [-2.84, 10.09, 35.84], [-4.57, 8.43, 35.72], [-0.63, 9.76, 35.23], [-9.36, 1.03, 35.16], [-2.45, 7.94, 34.5], [-1.47, 1.21, 34.0], [-4.88, 8.04, 33.47], [-3.27, 9.7, 33.17], [-9.75, 0.64, 32.91], [-1.02, 9.37, 32.98], [-2.7, 7.68, 32.09], [-9.39, 8.78, 43.44], [-2.35, 5.45, 42.81], [-0.65, 7.15, 42.83], [-7.2, 8.38, 42.7], [-8.81, 6.77, 42.18], [-0.16, 5.05, 41.77], [-8.89, 9.28, 41.17], [-0.3, 7.5, 40.55], [-1.98, 5.82, 40.53], [-8.45, 7.13, 39.97], [-6.77, 8.81, 39.91], [-10.19, 5.39, 39.3], [-9.26, 8.91, 38.79], [-2.28, 5.52, 38.24], [-0.6, 7.2, 38.09], [-7.08, 8.5, 37.65], [-8.76, 6.81, 37.49], [-0.2, 5.01, 36.93], [-8.85, 9.3, 36.42], [-0.31, 7.55, 35.84], [-1.96, 5.82, 35.72], [-8.46, 7.12, 35.22], [-6.78, 8.8, 35.05], [-10.1, 5.47, 34.6], [-9.19, 8.92, 34.0], [-2.35, 5.51, 33.47], [-0.68, 7.12, 33.18], [-7.06, 8.51, 32.69], [-8.84, 6.73, 32.83], [-0.25, 4.96, 32.36], [-6.79, 6.19, 43.44], [-10.13, 2.86, 42.81], [-8.43, 4.56, 42.83], [-4.61, 5.79, 42.7], [-6.22, 4.17, 42.18], [-7.94, 2.46, 41.77], [-6.29, 6.69, 41.17], [-8.08, 4.9, 40.55], [-9.76, 3.22, 40.53], [-5.86, 4.54, 39.97], [-4.18, 6.22, 39.91], [-7.6, 2.8, 39.3], [-6.67, 6.32, 38.79], [-10.06, 2.92, 38.24], [-8.38, 4.61, 38.09], [-4.49, 5.91, 37.65], [-6.17, 4.22, 37.49], [-7.97, 2.42, 36.91], [-6.28, 6.74, 36.42], [-8.02, 4.9, 35.84], [-9.76, 3.25, 35.72], [-5.82, 4.57, 35.23], [-4.17, 6.22, 35.17], [-7.64, 2.76, 34.5], [-6.66, 6.4, 34.0], [-10.07, 2.85, 33.47], [-8.46, 4.52, 33.17], [-4.57, 5.82, 32.92], [-6.21, 4.18, 32.98], [-7.89, 2.49, 32.09]], "relaxed_positions_A": [[-2.59, 2.59, 6.96], [-0.01, 0.0, 7.21], [-7.77, 2.6, 6.96], [-5.2, 0.0, 7.21], [-0.0, 2.59, 9.55], [-2.59, 10.37, 9.55], [-2.59, 2.59, 9.46], [-5.18, 2.59, 9.56], [-7.77, 0.0, 9.55], [-7.78, 2.59, 9.46], [-2.59, 2.59, 12.11], [0.0, 0.0, 12.11], [-7.78, 2.59, 12.11], [-5.19, 0.0, 12.11], [0.0, 2.59, 14.7], [-2.59, 0.0, 14.7], [-2.59, 2.59, 14.7], [-5.19, 2.59, 14.7], [-7.78, 0.0, 14.7], [-7.78, 2.59, 14.7], [-2.59, 2.59, 17.29], [0.0, 0.0, 17.29], [-7.78, 2.59, 17.29], [-5.19, 0.0, 17.29], [0.0, 2.59, 19.89], [-2.59, 0.0, 19.89], [-2.59, 2.59, 19.89], [-5.19, 2.59, 19.89], [-7.78, 0.0, 19.89], [-7.78, 2.59, 19.89], [-2.59, 2.59, 22.48], [0.0, 0.0, 22.48], [-7.78, 2.59, 22.48], [-5.19, 0.0, 22.48], [0.0, 2.59, 25.07], [-2.59, 0.0, 25.07], [-2.59, 2.59, 25.07], [-5.19, 2.59, 25.07], [-7.78, 0.0, 25.07], [-7.78, 2.59, 25.07], [-2.6, 2.59, 27.5], [0.01, 0.01, 27.72], [-7.75, 2.62, 27.64], [-5.17, 0.03, 27.74], [0.01, 2.61, 30.14], [-2.5, 0.05, 30.23], [-2.6, 2.61, 31.37], [-5.15, 2.69, 30.23], [-7.79, 0.03, 30.14], [-7.8, 2.59, 30.23], [-2.59, 7.78, 6.96], [-0.01, 5.19, 7.21], [-7.77, 7.79, 6.96], [-5.2, 5.19, 7.21], [-0.0, 7.78, 9.55], [-2.59, 5.18, 9.55], [-2.59, 7.78, 9.46], [-5.18, 7.77, 9.56], [-7.77, 5.19, 9.55], [-7.78, 7.78, 9.46], [-2.59, 7.78, 12.11], [0.0, 5.19, 12.11], [-7.78, 7.78, 12.11], [-5.19, 5.19, 12.11], [0.0, 7.78, 14.7], [-2.59, 5.19, 14.7], [-2.59, 7.78, 14.7], [-5.19, 7.78, 14.7], [-7.78, 5.19, 14.7], [-7.78, 7.78, 14.7], [-2.59, 7.78, 17.29], [0.0, 5.19, 17.29], [-7.78, 7.78, 17.29], [-5.19, 5.19, 17.29], [0.0, 7.78, 19.89], [-2.59, 5.19, 19.89], [-2.59, 7.78, 19.89], [-5.19, 7.78, 19.89], [-7.78, 5.19, 19.89], [-7.78, 7.78, 19.89], [-2.59, 7.78, 22.48], [0.0, 5.19, 22.48], [-7.78, 7.78, 22.48], [-5.19, 5.19, 22.48], [0.0, 7.78, 25.07], [-2.59, 5.19, 25.07], [-2.59, 7.78, 25.07], [-5.19, 7.78, 25.07], [-7.78, 5.19, 25.07], [-7.78, 7.78, 25.07], [-2.57, 7.81, 27.64], [0.02, 5.22, 27.74], [-7.79, 7.78, 27.5], [-5.18, 5.2, 27.72], [-10.34, 7.88, 30.23], [-2.6, 5.21, 30.14], [-2.61, 7.78, 30.23], [-5.17, 7.79, 30.14], [-7.69, 5.23, 30.23], [-7.78, 7.79, 31.37], [-4.22, 3.58, 43.49], [-7.56, 0.24, 42.86], [-5.86, 1.94, 42.88], [-2.03, 3.17, 42.75], [-3.65, 1.56, 42.23], [-5.37, 10.21, 41.81], [-3.72, 4.08, 41.22], [-5.51, 2.29, 40.6], [-7.19, 0.61, 40.58], [-3.28, 1.92, 40.02], [-1.6, 3.6, 39.96], [-5.02, 0.18, 39.34], [-4.09, 3.7, 38.84], [-7.48, 0.31, 38.29], [-5.8, 1.99, 38.14], [-1.92, 3.29, 37.7], [-3.59, 1.61, 37.54], [-5.43, 10.14, 36.96], [-3.65, 4.14, 36.45], [-5.49, 2.36, 35.91], [-7.13, 0.64, 35.69], [-3.27, 1.93, 35.27], [-1.6, 3.6, 35.05], [-4.9, 0.3, 34.64], [-4.03, 3.72, 34.03], [-7.57, 0.31, 33.48], [-5.89, 1.92, 33.15], [-1.88, 3.32, 32.7], [-3.66, 1.54, 32.87], [-5.45, 10.13, 32.39], [-1.63, 0.99, 43.49], [-4.96, 8.02, 42.86], [-3.26, 9.72, 42.88], [-9.81, 0.58, 42.75], [-1.05, 9.34, 42.23], [-2.77, 7.62, 41.81], [-1.13, 1.49, 41.22], [-2.91, 10.07, 40.6], [-4.59, 8.39, 40.58], [-0.69, 9.7, 40.02], [-9.38, 1.01, 39.96], [-2.43, 7.96, 39.34], [-1.5, 1.11, 38.84], [-4.89, 8.09, 38.29], [-3.21, 9.77, 38.14], [-9.69, 0.7, 37.7], [-1.0, 9.38, 37.54], [-2.82, 7.57, 36.94], [-1.07, 1.56, 36.45], [-2.85, 10.09, 35.91], [-4.57, 8.44, 35.69], [-0.66, 9.73, 35.26], [-9.37, 1.02, 35.17], [-2.42, 7.97, 34.54], [-1.48, 1.18, 34.03], [-4.89, 8.01, 33.48], [-3.29, 9.68, 33.15], [-9.75, 0.63, 32.91], [-1.02, 9.36, 33.01], [-2.72, 7.67, 32.09], [-9.41, 8.76, 43.49], [-2.37, 5.43, 42.86], [-0.67, 7.13, 42.88], [-7.22, 8.36, 42.75], [-8.83, 6.75, 42.23], [-0.18, 5.03, 41.81], [-8.91, 9.26, 41.22], [-0.32, 7.48, 40.6], [-2.0, 5.8, 40.58], [-8.47, 7.11, 40.02], [-6.79, 8.79, 39.96], [-10.21, 5.37, 39.34], [-9.28, 8.89, 38.84], [-2.3, 5.49, 38.29], [-0.62, 7.18, 38.14], [-7.1, 8.48, 37.7], [-8.78, 6.79, 37.54], [-0.25, 4.95, 36.96], [-8.83, 9.32, 36.45], [-0.3, 7.54, 35.91], [-1.95, 5.82, 35.69], [-8.46, 7.11, 35.27], [-6.79, 8.79, 35.05], [-10.09, 5.49, 34.64], [-9.21, 8.91, 34.03], [-2.38, 5.5, 33.48], [-0.7, 7.1, 33.15], [-7.06, 8.51, 32.7], [-8.85, 6.73, 32.87], [-0.26, 4.94, 32.39], [-6.81, 6.17, 43.49], [-10.15, 2.83, 42.86], [-8.45, 4.53, 42.88], [-4.62, 5.77, 42.75], [-6.24, 4.15, 42.23], [-7.96, 2.43, 41.81], [-6.31, 6.67, 41.22], [-8.1, 4.88, 40.6], [-9.78, 3.2, 40.58], [-5.88, 4.51, 40.02], [-4.2, 6.19, 39.96], [-7.62, 2.78, 39.34], [-6.69, 6.3, 38.84], [-10.08, 2.9, 38.29], [-8.4, 4.59, 38.14], [-4.51, 5.88, 37.7], [-6.19, 4.2, 37.54], [-8.01, 2.38, 36.94], [-6.25, 6.75, 36.45], [-8.03, 4.9, 35.91], [-9.75, 3.25, 35.69], [-5.85, 4.54, 35.26], [-4.18, 6.2, 35.17], [-7.6, 2.79, 34.54], [-6.67, 6.36, 34.03], [-10.08, 2.82, 33.48], [-8.47, 4.5, 33.15], [-4.57, 5.82, 32.91], [-6.21, 4.18, 33.01], [-7.91, 2.48, 32.09]], "largest_force_eV_per_A": 0.018}, "notes_on_the_results": {"warnings": ["The Fermi level has reached r²SCAN's own conduction band, whose carriers hold it back, so the barriers are less sure. The edges are read just behind the relaxed atoms.", "A negative barrier's size isn't reliable, since the edges were corrected after the charge had settled, and the k-mesh misses the band's extremum. It means that there is little or no barrier, and that the other is about the gap.", "Another arrangement ties with the reported one, so its values could have come first.", "The comparison with measurements was made on an earlier build than this pair's runs, and wasn't repeated on theirs."]}, "run_times": ["structure search with the learned potential PET-MAD and D3 (220 atoms): 785 s on 16 vCPUs (AMD EPYC).", "r²SCAN+rVV10 potentials and edges of a bulk crystal in our DFT code (5 atoms): 5 s on 16 vCPUs (AMD EPYC).", "HSE06 band edges of a bulk crystal in our DFT code (5 atoms): 5 s on 16 vCPUs (AMD EPYC).", "r²SCAN+rVV10 relaxation of a slab in our DFT code, 7 runs (100 to 220 atoms): 80 to 1,903 s each on 16 vCPUs (AMD EPYC, Intel Xeon).", "r²SCAN+rVV10 single point of a slab in our DFT code, 3 runs (220 atoms): 830 to 1,429 s each on 60 vCPUs (Intel Xeon).", "r²SCAN+rVV10 single point of a slab in our DFT code, 4 runs (100 to 120 atoms): 84 to 285 s each on 16 vCPUs (AMD EPYC, Intel Xeon).", "structure search with the learned potential PET-MAD and D3 (220 atoms): 603 s on 16 vCPUs (AMD EPYC).", "r²SCAN+rVV10 single point of a slab in our DFT code, 3 runs (220 atoms): 458 to 2,166 s each on 60 vCPUs (Intel Xeon).", "r²SCAN+rVV10 single point of a slab in our DFT code, 4 runs (100 to 120 atoms): 205 to 305 s each on 16 vCPUs (Intel Xeon).", "potentials and band edges of a bulk crystal in our DFT code, in r²SCAN+rVV10 (5 atoms): 4 s on 16 vCPUs (AMD EPYC).", "r²SCAN+rVV10 relaxation of a slab in our DFT code, 2 runs (220 atoms): 417 to 978 s each on 32 vCPUs (Intel Xeon).", "r²SCAN+rVV10 relaxation of a slab in our DFT code, 2 runs (100 to 120 atoms): 185 to 255 s each on 16 vCPUs (Intel Xeon).", "energies of bare slabs, with their faces cut and relaxed, in the learned potential PET-MAD with D3, 2 runs (100 to 120 atoms): 24 to 25 s each on 4 vCPUs (AMD EPYC).", "HSE06 band edges of K₃AuO, at listed points and over the zone, in our DFT code (5 atoms): 10 s on 16 vCPUs (AMD EPYC)."]}